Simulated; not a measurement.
{"property": "how strain changes a point defect's energies", "host": "silicon", "formula": "Si", "defect": "Al on a site of Si paired with an interstitial F", "symbol": "Al_Si–F_i", "method": "Plane-wave PAW DFT, in a supercell of 256 sites with one k-point away from Γ, Gaussian smearing of 0.01 eV and no symmetry, at 0 K and without vibrations, dispersion or spin–orbit coupling. Each charge starts from its own lowest site, structure and spin, which a search of many sites, rebonded shapes and random moves had found in r²SCAN and HSE06, without strain and with an older build. HSE06 relaxed the atoms to 0.005 eV/Å without strain, and to 0.01 at each strain of the series. DD-r²SCAN and r²SCAN each moved the atoms again, without strain. Each method has its own lattice and elastic constants, and its cutoff's middle is 510 eV in HSE06, 570 eV in DD-r²SCAN and 570 eV in r²SCAN. DD-r²SCAN is a dielectric-dependent global hybrid on r²SCAN, whose 8.5% of exact exchange is the inverse of r²SCAN's optical permittivity. G₀W₀ gives only the slope of the host's gap, on r²SCAN's orbitals and lattice and among 6×6×6 k-points, and warned that its gap or screening isn't converged. Each relaxed cell was searched for lower electronic states. A strained one starts from the unstrained structure and magnetic order, so another form may come lower under strain. Dipoles come from the stress less the perfect supercell's, averaged over the defect's own symmetry.", "known_error": "Against measurements, and as a share of their mean size, HSE06 missed the volumes of 12 dopants in Si, Ge, GaAs and diamond by 20% on average, the pressure shifts of 16 levels in Si, Ge, GaAs and InP by 19%, and the traceless dipoles of 6 defects in Si and diamond by 26%, with every clear sign right. Most of those levels' shifts are largely the band's own. No other host was checked, and so no oxide or nitride.", "definitions": "Strain and stress are positive in tension. The conventional cell's a lies along x and its b in the plane of x and y, and tensors are listed as xx, yy, zz, yz, xz and xy. The elastic dipole is minus the formation energy's slope in the strain, with the atoms' chemical potentials fixed. The relaxation volume is that energy's slope in the pressure, where 1 Å³ is 6.24 meV/GPa. It's the crystal's change of volume at a fixed number of sites. An atom's listed neighbours are only its nearest, and may leave out bonds that are over about a tenth longer. Under biaxial strain the crystal is a film on the named plane with a free face, and under uniaxial stress a bar along the named direction with free sides, both by linear elasticity. Slopes are for the printed orientation under each equivalent plane or direction. The series takes at each sign the one that lowers the energy most, as if the defect could turn.", "notes": [], "host_crystal": {"space_group": "Fd-3m", "a_b_c_Å": {"HSE06": [5.439, 5.439, 5.439], "DD-r²SCAN": [5.438, 5.438, 5.438], "r²SCAN": [5.444, 5.444, 5.444]}, "volume_per_atom_Å3": {"HSE06": 20.11, "DD-r²SCAN": 20.1, "r²SCAN": 20.17}, "bulk_modulus_GPa": {"HSE06": 98, "DD-r²SCAN": 99, "r²SCAN": 97}, "elastic_constants_in_HSE06_GPa": {"C11": 169, "C12": 63, "C44": 81}, "band_gap_eV": {"HSE06": 1.14, "DD-r²SCAN": 1.13, "r²SCAN": 0.77}, "gap_under_pressure_meV_per_GPa": {"HSE06": -17.8, "DD-r²SCAN": -17.0, "r²SCAN": -17.7, "G₀W₀": -15.4}}, "states": [{"charge": 0, "net_spin_μB": 0, "structure_in_HSE06": {"point_group_within_0.04_Å": "3m", "in_words": "One F lies between the sites, with 1 Si at 1.68 Å and 1 Al at 1.80 Å. One Al has 1 F at 1.80 Å and 3 Si at 2.39 Å, and lies 0.57 Å from a site of Si, which in the perfect crystal has 4 neighbours at a mean 2.35 Å. The host's other largest moves are Si by 0.55 Å.", "nearest_atoms_Å": ["Al -0.52 0.52 0.52", "F 0.52 -0.52 -0.52", "Si 1.49 -1.49 -1.49", "Si 1.22 1.67 1.67", "Si -1.67 1.67 -1.22", "Si -1.67 -1.22 1.67"]}, "elastic_dipole_eV": {"HSE06": [10.7, 10.7, 10.7, 3.0, -3.0, -3.0], "DD-r²SCAN": [10.7, 10.7, 10.7, 3.1, -3.1, -3.1], "r²SCAN": [10.5, 10.5, 10.5, 3.1, -3.1, -3.1]}, "relaxation_volume_Å3": {"HSE06": 17.5, "DD-r²SCAN": 17.3, "r²SCAN": 17.4}, "slopes_of_the_formation_energy": {"meV_per_%_of_biaxial_strain": {"(0 0 1), (0 1 0), (1 0 0)": {"HSE06": -135, "DD-r²SCAN": -135, "r²SCAN": -133}}, "meV_per_%_of_strain_under_uniaxial_stress": {"[1 1 0], [1 0 1], [0 1 -1]": {"HSE06": -31, "DD-r²SCAN": -30, "r²SCAN": -30}, "[1 -1 0], [1 0 -1], [0 1 1]": {"HSE06": -95, "DD-r²SCAN": -96, "r²SCAN": -95}}}}], "agreement_of_the_methods": "Each of the defect's volumes and slopes has 3 methods. Of the 4 that aren't close to zero, they agree on every sign, and their range is a median 2% of the largest size.", "series_in_HSE06": {"hydrostatic_pressure": {"volume_change_%": [-1.5, 0.0, 1.5], "pressure_GPa": [1.52, 0.0, -1.42], "band_gap_eV": [1.109, 1.136, 1.162], "charge_0": {"change_in_formation_energy_meV": [163, 0, -159], "mean_distance_from_F_to_its_1_nearest_Si_Å": [1.677, 1.681, 1.684], "mean_distance_from_Al_to_its_1_nearest_F_Å": [1.792, 1.796, 1.799]}}, "biaxial_strain_on_(0 0 1)_unless_another_is_named": {"strain_%": [-2.0, -1.0, 0.0, 1.0, 2.0], "stress_GPa": [-3.92, -1.9, 0.0, 1.8, 3.49], "volume_change_per_unit_strain": 1.26, "band_gap_eV": [0.89, 1.015, 1.136, 0.965, 0.8], "charge_0": {"change_in_formation_energy_meV": [264, 134, 0, -136, -274], "mean_distance_from_F_to_its_1_nearest_Si_Å": [1.677, 1.678, 1.681, 1.683, 1.686], "mean_distance_from_Al_to_its_1_nearest_F_Å": [1.791, 1.793, 1.796, 1.799, 1.805]}}, "uniaxial_stress_along_[1 1 0]_unless_another_is_named": {"strain_%": [-1.0, 0.0, 1.0], "stress_GPa": [-1.76, 0.0, 1.7], "volume_change_per_unit_strain": 0.59, "band_gap_eV": [1.027, 1.136, 1.048], "charge_0": {"direction": ["[1 1 0]", null, "[1 -1 0]"], "change_in_formation_energy_meV": [30, 0, -96], "mean_distance_from_F_to_its_1_nearest_Si_Å": [1.682, 1.681, 1.683], "mean_distance_from_Al_to_its_1_nearest_F_Å": [1.795, 1.796, 1.8]}}}, "run_times": ["HSE06 relaxation and search for lower states of the perfect supercell, in the DFT code (256 atoms): 48 s on one H200.", "HSE06 relaxation and search for lower states, in the DFT code (257 atoms): 63 s on one H200.", "HSE06 relaxations and searches for lower states under strain of the perfect supercell, in the DFT code, 4 runs (256 atoms): 83 to 147 s each on one H200.", "HSE06 relaxations and searches for lower states under strain, in the DFT code (257 atoms): 353 s on one H200.", "DD-r²SCAN relaxation and search for lower states of the perfect supercell, in the DFT code (256 atoms): 62 s on one H200.", "DD-r²SCAN relaxation and search for lower states, in the DFT code (257 atoms): 71 s on one H200.", "r²SCAN relaxation and search for lower states of the perfect supercell, in the DFT code (256 atoms): 229 s on 16 vCPUs (AMD EPYC).", "r²SCAN relaxation and search for lower states, in the DFT code (257 atoms): 395 s on 16 vCPUs (Intel Xeon)."]}